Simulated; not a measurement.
{"film": "amorphous InGaZnO₄", "defect": "one added O", "series": "Added O atoms in amorphous InGaZnO₄, from site to site", "method": "Plane-wave PAW DFT in our DFT code, at the one k-point (¼, ¼, ¼) and at the film's own fixed lattice. r²SCAN found the structures, with the middle of a smooth cutoff at 330 eV in the searches and then at 540 eV. HSE06, DD-PBE0 and HISS are single points at those structures, at 510 eV. DD-PBE0 has 1/ε∞ = 0.276 of exact exchange, by the film's calculated ε∞, and HISS is a double range-separated hybrid. An even number of electrons was relaxed without spin, and then tested for a lower magnetic state in r²SCAN, but in the hybrids only at a peroxide's saddles with a narrow gap. \"HSE06, relaxed\" is no single point, but has each structure converged again in HSE06. At each charge DFT relaxed starting structures about the site. Where a first round of those gave a form of the wanted sort, with an even number of electrons, a learned potential proposed more. The lowest form of that sort was taken, which needn't be the lowest in the cell. Where hops were searched, it then settled, step by step, into any lower minimum that it reaches with its charge kept, either over less than 0.2 eV or, if that minimum is no hop away, by a way no higher than its lowest hop. The film wasn't annealed about it. At −2 the added O is an oxide ion like the rest, and is taken to be the one that is left over when all O are matched to the perfect film's sites by the least movement. At 0 two O are bonded, as a peroxide. The first starts lay within about 3.5 Å of the chosen O, and were followed wherever they relaxed to. The charge −1, which has one hole within 4.2 Å of the added O, was searched from their forms. A single hole counts as trapped if two atoms have at least 0.45 of its spin in r²SCAN, by Hirshfeld's moments. r²SCAN tends to spread a hole, and to distort the film too little about it. It may find none where a hybrid would, and the hybrids' single points may bind one too weakly. That, or a missed form, would make the correlation energy U too low. So a hole was also relaxed in HSE06 directly, with the metals pushed back from one O near the defect, and the spin set there. It began from r²SCAN's lowest minimum, or from the form with no hole, and r²SCAN's starts may include its result. In \"HSE06, relaxed\", levels and comparisons between sites take the lower of the two forms, unless that hole went over 4.2 Å away. Where it's over 0.1 eV the lower, those comparisons leave out the other methods' values that involve this charge, as a film's means always do. They leave out those values in every method where HSE06's hole didn't stay at the defect, and r²SCAN's lies over 0.2 eV above one that spread or went elsewhere. A hop moves the defect by over 1.5 Å, or changes which anions are bonded to each other. It keeps its charge all the way, and in r²SCAN has a barrier back of at least 0.15 eV. Ways on which the charge leaves for a band weren't aimed at, and don't count. An oxide ion often moves by pushing on the next, so any O within 3 Å of it may make that move. But where the spare's own place moves no more than 1.5 Å, it's called a rearrangement, and isn't ranked among the ion's hops. A peroxide's paths were searched without spin, so a lower one on which its two holes part would be missed. A hop's barrier is r²SCAN's highest saddle over the start, with no zero-point energy or correction for images. Where it has several, those within 0.1 eV of that one were tested too, and some lower ones, as where its prefactor is large. So was every saddle at which a peroxide's bond is over 1.6 Å long, or shared with a third O, as the hybrids raise those. Its rate adds the waiting time over any of them that lengthens the wait by a quarter or more in some method. An untested one may still be the slowest. A rate is along that one way, and counts no time in any minimum but the start. A hop's end may fall further. A single hop may be undone, so these aren't the activation energies of diffusion. Climbing-image nudged elastic bands (NEBs) ran towards the likeliest neighbouring minima. A saddle was sought at each hump, and any that converged was relaxed down both sides, until saddles, or NEBs with no hump, joined the two ends, or a few rounds had run. The lowest hops found are given, with each sort of end in turn. Rates are from harmonic transition-state theory with quantum modes and no thermal expansion, times Skodje and Truhlar's tunnelling factor for a parabolic barrier. A prefactor is one saddle's rate divided by exp(−barrier/kT), so it includes the zero-point energy, which the barrier leaves out. Every method's rate has r²SCAN's prefactor, in which any other mode within 15 cm⁻¹ of zero counts as 15. The modes are the whole cell's, at the lower cutoff. Structures and charges are r²SCAN's. A way that was still unjoined after a few rounds of NEBs was dropped, unless those put it under every joined hop, in which case more were run. In, Ga and Zn count as bonded to O, F or N within 2.65, 2.35 and 2.5 Å, and to Cl within 0.35 more. Two anions are bonded within 2.1 Å, or 2.3 with Cl. A metal's count of O leaves out an added O₂. Its bond to O is broken or made if it passes that length by 0.15 Å on both sides.", "film's_making": "The film is modelled by 8 cubic, periodic and stoichiometric cells of 168 atoms, with no surface and no hydrogen of their own. A learned potential cooled each from a melt, at 10 K/ps from 1,900 to 700 K, at no pressure. r²SCAN relaxed the cells to zero pressure, though a cube keeps a shear stress of about 1 GPa, and aged them: it put a vacancy (neutral, and +2) or a proton at each O, or a hydride beside each metal atom, relaxed, undid that and relaxed again, and kept any form that was over 0.04 eV lower with no O–O or metal–metal bond. A wider search can still find lower ones. A sputtered or ALD film isn't made so, and its structure may differ.", "known_errors": "At 14 sites of seven such defects in two compositions, r²SCAN's search was repeated with about twice the starts and paths. Two, of F and Cl in an O's place, found lower starts and hadn't ended. Of the others' 14 lowest barriers, eight stayed within 0.05 eV, and six fell, by 3 to 23%, so a lower hop is often missed. Converged again in cells four times as large, in r²SCAN at the lower cutoff, 13 barriers moved by 0.06 eV (root mean square; 4% of their mean), and one of them by about 20%. Another, which moves 26 atoms, didn't converge there. At the same structures, 94 r²SCAN barriers, none of them O₂'s, differed in VASP by 0.05 eV (root mean square; 4% of their mean), and the oxide ion's by 9%. Against the RPA at the same structures, 131 barriers of F, Cl, N₂ and the oxide ion differed by 8% in r²SCAN, 4% in HSE06, 5% in DD-PBE0 and 14% in HISS (root mean squares, over their mean of 1.3 eV). But 31 of a peroxide were on average 5% under the RPA's in r²SCAN, and 28% over it in HSE06, 33% in DD-PBE0 and 55% in HISS. These defects' prefactors weren't tested, and nor was the harmonic approximation.", "lab_check": "We know of no measured barrier or rate that is surely this defect's, so these values are unchecked.", "cell": {"atoms": "In24 Ga24 Zn24 O96", "side_Å": 12.96, "film's_density_g/cm³": 5.84}, "site": "cell 4, site 136, an O that was chosen at random, apart from its cell's others", "charges": [{"charge": "−2", "start": {"it_is": "an oxide ion", "its_anions": [{"atom": "O", "its_metals_(and_how_many_O_each_has)": "Ga at 1.90 Å (5 O), Zn at 1.96 Å (4 O), Zn at 1.98 Å (4 O)", "Bader_charge_e": -1.3}]}, "other_charges'_lowest_forms,_with_electrons_at_the_conduction_edge": {"0": {"away_Å": 5.0, "over_this_start,_with_that_move_but_no_barrier_eV": {"r²SCAN": 1.72, "HSE06": 2.0, "DD-PBE0": 2.81, "HISS": 2.73, "HSE06, relaxed": 2.06}}, "−1": {"away_Å": 0.4, "over_this_start,_with_that_move_but_no_barrier_eV": {"r²SCAN": 0.92, "HSE06": 1.34, "DD-PBE0": 1.75, "HISS": 1.78, "HSE06, relaxed": 1.37}}}, "search": "22 relaxations at neighbouring places, 19 NEBs and 20 saddles, some of which may be the same", "hops": [{"hop": "the spare oxide ion moves on", "the_spare's_place_moves,_whichever_O_takes_it,_by_Å": 4.41, "saddles_on_the_way": 2, "film's_change": {"furthest_move": "O by 1.98 Å", "move_over_0.5_Å": "6 O and 1 Zn", "bonds_broken": "1 In–O, 1 Ga–O and 4 Zn–O", "bonds_made": "1 Ga–O and 4 Zn–O"}, "saddle": {"its_unstable_mode_moves_most": "O", "moving_O's_metals": "Ga at 1.89 Å (5 O), In at 2.08 Å (5 O), Zn at 2.11 Å (5 O), Zn at 2.46 Å (5 O)", "atoms_within_3.5_Å_of_the_moving_O_xyz": "O 0.00 0.00 0.00; Ga -1.26 1.41 -0.14; In -0.11 -1.83 -0.98; Zn 0.80 0.84 1.76; Zn 1.07 0.85 -2.04; O -0.18 2.38 1.08; O 1.83 -1.14 -1.60; O -0.71 1.80 -1.87; O -2.60 0.35 0.78; Zn -1.68 -0.55 2.19; O 2.49 -0.21 1.55; O 0.25 -2.84 0.96; O -0.02 -0.51 3.08; Zn 2.94 -1.14 0.02; O -2.07 -2.45 -0.51", "imaginary_wavenumber_cm⁻¹": 114}, "end": {"it_is": "an oxide ion", "its_anions": [{"atom": "O", "its_metals_(and_how_many_O_each_has)": "Ga at 1.92 Å (5 O), Zn at 1.96 Å (4 O), Zn at 2.03 Å (4 O), Zn at 2.06 Å (4 O)", "Bader_charge_e": -1.29}]}, "end_over_the_start_eV": {"r²SCAN": 0.27, "HSE06": 0.17, "DD-PBE0": 0.15, "HISS": 0.05, "HSE06, relaxed": 0.17}, "barrier_eV": {"r²SCAN": 0.56, "HSE06": 0.51, "DD-PBE0": 0.5, "HISS": 0.53, "HSE06, relaxed": 0.51}, "barrier's_range_across_methods": {"eV": 0.05, "percent_of_their_mean": 10}, "zero-point_change_eV": -0.03, "rates": {"100 °C": {"prefactor_THz": 42.0, "log10_of_the_rate_per_second": {"r²SCAN": 6.1, "HSE06": 6.8, "DD-PBE0": 6.8, "HISS": 6.5, "HSE06, relaxed": 6.8}, "range_in_decades": 0.7}, "250 °C": {"prefactor_THz": 41.0, "log10_of_the_rate_per_second": {"r²SCAN": 8.3, "HSE06": 8.7, "DD-PBE0": 8.8, "HISS": 8.5, "HSE06, relaxed": 8.7}, "range_in_decades": 0.5}, "400 °C": {"prefactor_THz": 41.0, "log10_of_the_rate_per_second": {"r²SCAN": 9.4, "HSE06": 9.8, "DD-PBE0": 9.8, "HISS": 9.7, "HSE06, relaxed": 9.8}, "range_in_decades": 0.4}}}, {"hop": "the spare oxide ion moves on", "the_spare's_place_moves,_whichever_O_takes_it,_by_Å": 2.34, "saddles_on_the_way": 2, "film's_change": {"furthest_move": "O by 2.34 Å", "move_over_0.5_Å": "4 O and 1 Zn", "bonds_broken": "1 In–O and 3 Zn–O", "bonds_made": "1 Ga–O and 3 Zn–O"}, "saddle": {"its_unstable_mode_moves_most": "O", "moving_O's_metals": "Ga at 1.79 Å (5 O), Zn at 1.84 Å (4 O), Zn at 2.30 Å (5 O)", "atoms_within_3.5_Å_of_the_moving_O_xyz": "O 0.00 0.00 0.00; Ga -1.23 0.77 1.06; Zn -0.14 -1.82 -0.26; Zn 2.23 -0.32 -0.47; O 0.11 2.37 0.64; O 1.62 0.89 -1.86; O -0.83 -1.29 -2.20; Ga 0.42 2.33 -1.26; O 1.75 -2.00 0.41; Ga 0.31 0.01 -2.82; O -2.75 -0.52 0.54; Zn -2.62 -0.88 -1.43; O -1.43 0.10 2.76; O -0.59 1.67 -2.95", "imaginary_wavenumber_cm⁻¹": 62}, "end": {"it_is": "an oxide ion", "its_anions": [{"atom": "O", "its_metals_(and_how_many_O_each_has)": "Ga at 1.81 Å (5 O), Zn at 1.90 Å (4 O), Zn at 1.99 Å (4 O)", "Bader_charge_e": -1.31}]}, "end_over_the_start_eV": {"r²SCAN": 0.62, "HSE06": 0.53, "DD-PBE0": 0.52, "HISS": 0.45, "HSE06, relaxed": 0.53}, "barrier_eV": {"r²SCAN": 0.95, "HSE06": 0.97, "DD-PBE0": 0.99, "HISS": 1.07, "HSE06, relaxed": 0.98}, "barrier's_range_across_methods": {"eV": 0.12, "percent_of_their_mean": 12}, "zero-point_change_eV": -0.01, "rates": {"100 °C": {"prefactor_THz": 8.9, "log10_of_the_rate_per_second": {"r²SCAN": 0.1, "HSE06": -0.2, "DD-PBE0": -0.4, "HISS": -1.5, "HSE06, relaxed": -0.2}, "range_in_decades": 1.6}, "250 °C": {"prefactor_THz": 9.0, "log10_of_the_rate_per_second": {"r²SCAN": 3.8, "HSE06": 3.6, "DD-PBE0": 3.4, "HISS": 2.6, "HSE06, relaxed": 3.6}, "range_in_decades": 1.1}, "400 °C": {"prefactor_THz": 9.0, "log10_of_the_rate_per_second": {"r²SCAN": 5.8, "HSE06": 5.7, "DD-PBE0": 5.5, "HISS": 4.9, "HSE06, relaxed": 5.6}, "range_in_decades": 0.9}}}], "barriers_of_the_other_hops_that_were_found,_in_r²SCAN_at_the_lower_cutoff_eV": [1.0, 1.35, 1.35, 1.6], "notes": ["r²SCAN's search also met a minimum 0.13 eV under the start, with the defect 5.6 Å away and 6 of the atoms moved by over 0.5 Å."]}, {"charge": "0", "start": {"it_is": "a peroxide ion", "bonds": ["O–O at 1.473 Å"], "its_anions": [{"atom": "O", "its_metals_(and_how_many_O_each_has)": "Ga at 1.87 Å (4 O), Zn at 2.24 Å (5 O)", "Bader_charge_e": -0.7}, {"atom": "O", "its_metals_(and_how_many_O_each_has)": "Zn at 2.02 Å (5 O), Zn at 2.17 Å (4 O), In at 2.31 Å (6 O)", "Bader_charge_e": -0.71}]}, "other_charges'_lowest_forms,_with_electrons_at_the_conduction_edge": {"−1": {"away_Å": 4.9, "over_this_start,_with_that_move_but_no_barrier_eV": {"r²SCAN": -0.8, "HSE06": -0.67, "DD-PBE0": -1.06, "HISS": -0.95, "HSE06, relaxed": -0.7}}, "−2": {"away_Å": 5.0, "over_this_start,_with_that_move_but_no_barrier_eV": {"r²SCAN": -1.72, "HSE06": -2.0, "DD-PBE0": -2.81, "HISS": -2.73, "HSE06, relaxed": -2.06}}}, "search": "39 relaxations at neighbouring places, 43 NEBs and 51 saddles, some of which may be the same", "hops": [{"hop": "the O–O bond passes to another pair of O", "saddles_on_the_way": 5, "film's_change": {"furthest_move": "O by 1.75 Å", "move_over_0.5_Å": "8 O, 4 Zn and 3 Ga", "bonds_broken": "1 In–O, 2 Ga–O and 5 Zn–O", "bonds_made": "1 In–O, 2 Ga–O and 5 Zn–O"}, "saddle": {"its_unstable_mode_moves_most": "O", "bonds": ["O–O at 2.005 Å", "O–O at 1.912 Å"], "its_anions": [{"atom": "O", "its_metals_(and_how_many_O_each_has)": "Ga at 1.84 Å (4 O), Zn at 2.10 Å (4 O), In at 2.43 Å (5 O)", "Bader_charge_e": -1.08}, {"atom": "O", "its_metals_(and_how_many_O_each_has)": "Ga at 1.91 Å (5 O), Zn at 2.00 Å (5 O), In at 2.16 Å (6 O)", "Bader_charge_e": -1.0}, {"atom": "O", "its_metals_(and_how_many_O_each_has)": "Zn at 1.96 Å (4 O), Ga at 2.10 Å (5 O)", "Bader_charge_e": -0.65}], "moving_O's_metals": "Zn at 1.96 Å (4 O), Ga at 2.10 Å (5 O)", "atoms_within_3.5_Å_of_the_moving_O_xyz": "O 0.00 0.00 0.00; O 1.25 -1.35 -0.53; Zn -1.73 -0.91 0.11; O -1.08 1.61 0.53; Ga 1.74 0.40 -1.11; O 1.25 2.20 -1.33; Zn -0.49 2.80 -1.10; Zn 0.11 -2.91 -1.06; In 2.15 -1.75 1.39; Ga -0.84 1.88 2.34; O 2.76 0.28 1.46; O 0.58 -1.42 2.81; O -1.77 -2.52 -1.10; O -2.11 -1.95 1.88; O -3.47 -0.29 -0.33", "imaginary_wavenumber_cm⁻¹": 316}, "end": {"it_is": "a peroxide ion", "bonds": ["O–O at 1.491 Å"], "its_anions": [{"atom": "O", "its_metals_(and_how_many_O_each_has)": "Ga at 1.87 Å (4 O), Zn at 2.19 Å (4 O)", "Bader_charge_e": -0.77}, {"atom": "O", "its_metals_(and_how_many_O_each_has)": "Zn at 1.94 Å (4 O)", "Bader_charge_e": -0.65}]}, "end_over_the_start_eV": {"r²SCAN": 0.17, "HSE06": 0.16, "DD-PBE0": 0.16, "HISS": 0.15, "HSE06, relaxed": 0.17}, "barrier_eV": {"r²SCAN": 0.8, "HSE06": 1.19, "DD-PBE0": 1.26, "HISS": 1.53, "HSE06, relaxed": 1.19}, "barrier's_range_across_methods": {"eV": 0.73, "percent_of_their_mean": 61}, "zero-point_change_eV": -0.04, "rates": {"100 °C": {"prefactor_THz": 5.2, "log10_of_the_rate_per_second": {"r²SCAN": 2.0, "HSE06": -3.4, "DD-PBE0": -4.3, "HISS": -7.9, "HSE06, relaxed": -3.4}, "range_in_decades": 9.9}, "250 °C": {"prefactor_THz": 4.3, "log10_of_the_rate_per_second": {"r²SCAN": 5.0, "HSE06": 1.2, "DD-PBE0": 0.5, "HISS": -2.1, "HSE06, relaxed": 1.1}, "range_in_decades": 7.0}, "400 °C": {"prefactor_THz": 3.9, "log10_of_the_rate_per_second": {"r²SCAN": 6.6, "HSE06": 3.7, "DD-PBE0": 3.2, "HISS": 1.2, "HSE06, relaxed": 3.7}, "range_in_decades": 5.5}}, "notes": ["Much of the cell rearranges on the way, so its barrier and prefactor may depend strongly on the cell's size."]}], "barriers_of_the_other_hops_that_were_found,_in_r²SCAN_at_the_lower_cutoff_eV": [1.06, 1.27, 1.3, 1.35, 1.5, 1.57, 1.87], "notes": ["r²SCAN's search also met a minimum 0.61 eV under the start, with the defect 3.7 Å away and 8 of the atoms moved by over 0.5 Å.", "In r²SCAN, HSE06, DD-PBE0, HISS and relaxed HSE06, another charge's lowest form lies under the top of every hop that was found, so it may sooner change its charge in a film that has free electrons. Doing so in place may take more."]}], "note_on_the_runs": "A run of rough relaxations has up to four, with the time of all and the steps of the longest.", "run_times": ["rough r²SCAN relaxations of a search, in our DFT code, 24 runs (169 atoms): 492 to 2,176 s each on 4 vCPUs (AMD EPYC, Intel Xeon).", "rough r²SCAN bands, with their saddles and descents, in our DFT code, 62 runs (169 atoms): 212 to 8,330 s each on 4 vCPUs (AMD EPYC, Intel Xeon).", "r²SCAN saddle search and single point, in our DFT code, 3 runs (169 atoms): 566 to 1,060 s each on 8 vCPUs (Intel Xeon).", "single points in HSE06, DD-PBE0, HISS, with the search for lower states, in our DFT code, 6 runs (169 atoms): 40 to 58 s each on one H100.", "HSE06 saddle search and single point, in our DFT code, 3 runs (169 atoms): 27 to 42 s each on one H100.", "r²SCAN relaxation and single point, in our DFT code, 3 runs (169 atoms): 388 to 747 s each on 8 vCPUs (Intel Xeon).", "HSE06 relaxation and single point, in our DFT code, 3 runs (169 atoms): 23 to 29 s each on one H100.", "the whole cell's rough r²SCAN force constants, by finite differences, in our DFT code, 7 runs (169 atoms): 193 to 243 s each on one H100.", "single points in r²SCAN, HSE06, DD-PBE0, HISS, with the search for lower states, in our DFT code, 4 runs (169 atoms): 50 to 59 s each on one H100."]}